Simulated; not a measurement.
{"subject": "Diffusion of Cl along the coincidence interface of Ir(111) with Ti-terminated TiN(111)", "series": ["Solutes and the host's own atoms diffusing along the coincidence interface of Ir(111) with Ti-terminated TiN(111), in which the moving element changes", "Diffusion of Cl along interfaces of Ir (fcc), in which the liner or cap changes"], "method": "Plane-wave PAW r²SCAN, at a cutoff of 570 eV, with no spin–orbit coupling, zero-point energy, tunnelling or entropy. The periodic cell has 187 sites and one defect, 10.9 Å from its images. Its size is fixed, as are the atoms at its second interface, 13.4 Å away through the Ir and 9.4 Å on the other side. The perfect crystal's cell has 108 sites, and meshes that are about as dense. A learned potential proposed the defect's forms and the hops between them, some of several atoms at once, from 4.5 Å into the Ir, where heights are negative, to 1.0 Å beyond the interface. The guest wasn't tried on the sites of the TiN or inside that, where it may lie lower. An optimiser of ours then relaxed on r²SCAN's forces the forms that might be lowest, and the forms and saddles of the lowest routes, aiming at 0.03 eV/Å, on 4 k-points and with a Gaussian smearing of 0.25 eV. Those runs had no spin. It passed by those of the host's hops that the potential, corrected by the case's DFT results, put about 0.3 eV or more under their route's top. Hops in which atoms pass from site to site in a ring round the cell were left out. Each relaxed hop was traced from end to end, in steps that move no atom by more than about 1 Å, so a short one may have no points but its ends and its top. No frequencies were calculated. Each energy is a single point on 25 k-points, with a search for lower electronic states, extrapolated from a smearing of 0.15 eV. There the program solves a few k-points and interpolates to the rest, and the search's trials take a coarser mesh. The other methods are such single points on r²SCAN's deciding structures, on 25 k-points, scaled to their own volume of Ir: PBEsol (480 eV, lengths × 0.9959) and RPBE (480 eV, lengths × 1.011). Lengths, charges and moments are r²SCAN's. A route is a chain of hops that carries Cl on without end, at least partly along the named direction, and its migration barrier is its highest point over that defect's lowest form. A guest and its vacancy or extra atom travel together, within about half the cell's width, so routes on which they part are left out. Each activation energy counts from the lowest state in its own cell, so where the interface binds the mover it can have a higher one than the crystal and still carry more. An activation energy adds the cost of forming that defect from the lowest state of Cl in the same cell, with the host's atoms taken from or given to the perfect crystal.", "known_errors": "In random cases without a gap, a second search, twice as hard and on another potential, changed the easiest direction's value by 0.03 eV on average (2% of the mean value), and by over 0.1 eV in 4 of 32, and the other direction's by 0.02 eV on average (1% of the mean value), and by over 0.1 eV in 3 of 32. In tests, mostly of metals' grain boundaries, a new search in a cell of about twice the area changed the easiest direction's value by 0.15 eV on average (8% of the mean value), and by over 0.1 eV in 7 of 12, and the other direction's by 0.13 eV on average (6% of the mean value), and by over 0.1 eV in 3 of 11. One ordered boundary or interface at 0 K isn't a real one, which is more disordered and has many routes.", "lab_check": "This sort missed its lab check, of activation energies along wires' interfaces. Differences between liners or caps were off by 0.39 eV, or 128% of their measured size. Real liners and caps are often amorphous, and ours are crystals.", "clean_interface": {"method": "r²SCAN", "surface_cells_of_wire_and_partner": [16, 13], "angle_between_their_shortest_lattice_vectors_deg": 13.9, "wire_strain_percent": 0, "partner_principal_strains_percent": [0.8, 0.8], "wire_thickness_A": 13.4, "partner_thickness_A": 9.4, "wire_atoms_in_a_full_layer": 16, "wire_atoms_added_at_the_interface": 0, "wires_outer_layers": [{"atoms": 16, "spacing_from_the_partners_first_layer_A": 2.2}], "pairs_across_the_interface": {"Ir-N": {"shortest_A": 3.36}, "Ir-Ti": {"shortest_A": 2.41, "within_3.61_A": {"pairs_per_nm2": 46.9, "mean_A": 2.88}}}, "work_of_separation_J_m2": 5.85, "work_of_parting_one_layer_within_the_wire_J_m2": 3.65, "found_by": "learned potentials' searches over translations and the number of the wire's atoms, with the lowest forms relaxed in r²SCAN. The orientation and termination were chosen, and the interface was kept sharp."}, "in_the_perfect_crystal": [{"defect": "Cl on a site", "searched": {"PET-MAD": {"starts": 5, "forms": 1}, "r²SCAN": {"forms": 1}}, "forms": [{"form": "A", "Cl": {"neighbours_A": {"Ir": [2.34, 2.34, 2.34]}, "next_atom_beyond_those_A": 2.84, "Voronoi_volume_A3": 14.7, "from_the_nearest_Ir_site_A": 0.6, "Bader_charge_e": -0.31}, "over_the_lowest_form_eV": {"r²SCAN": 0.0}}], "lowest_form_over_the_lowest_state_of_Cl_here_eV": {"r²SCAN": 0.2, "PBEsol": 0.0, "RPBE": 0.1}}, {"defect": "Cl in place of Ir, with one Ir vacancy", "searched": {"PET-MAD": {"starts": 26, "forms": 10, "paths": 221}, "r²SCAN": {"forms": 2, "paths": 1, "further_tops_looked_at": 5}}, "forms": [{"form": "A", "Cl": {"neighbours_A": {"Ir": [2.4, 2.4, 2.4, 2.4]}, "next_atom_beyond_those_A": 3.08, "Voronoi_volume_A3": 17.7, "from_the_nearest_Ir_site_A": 1.36, "Bader_charge_e": -0.37}, "emptiest_Ir_site_before_it_was_emptied": {"neighbours_A": {"Ir": [2.72, 2.72, 2.72, 2.72, 2.72, 2.72, 2.72, 2.72, 2.72, 2.72, 2.72, 2.72]}, "next_atom_beyond_those_A": 3.84, "Voronoi_volume_A3": 14.2}, "nearest_atom_to_that_site_now_A": 1.36, "Cl_to_that_A": 1.36, "over_the_lowest_form_eV": {"r²SCAN": 0.0}}, {"form": "B", "Cl": {"neighbours_A": {"Ir": [2.32, 2.35, 2.37]}, "next_atom_beyond_those_A": 2.79, "Voronoi_volume_A3": 14.8, "from_the_nearest_Ir_site_A": 0.63, "Bader_charge_e": -0.32}, "emptiest_Ir_site_before_it_was_emptied": {"neighbours_A": {"Ir": [2.72, 2.72, 2.72, 2.72, 2.72, 2.72, 2.72, 2.72, 2.72, 2.72, 2.72, 2.72]}, "next_atom_beyond_those_A": 3.84, "Voronoi_volume_A3": 14.2}, "nearest_atom_to_that_site_now_A": 2.52, "Cl_to_that_A": 4.37, "over_the_lowest_form_eV": {"r²SCAN": 1.72}}], "lowest_form_over_the_lowest_state_of_Cl_here_eV": {"r²SCAN": 0.0, "PBEsol": 0.2, "RPBE": 0.0}, "main_hops": [{"hop": 1, "between_forms": ["A", "B"], "atoms_that_move_A": [["Ir", 2.63], ["Cl", 1.42]], "Cl_at_the_top": {"neighbours_A": {"Ir": [2.35, 2.39, 2.46, 2.46, 2.53]}, "next_atom_beyond_those_A": 3.03, "Voronoi_volume_A3": 16.0, "Bader_charge_e": -0.35}, "top_over_its_two_ends_eV": {"r²SCAN": [3.19, 1.47]}, "top_over_the_lowest_form_eV": {"r²SCAN": 3.19}}], "lowest_route_in_any_direction": {"hops_in_a_repeat": 6, "repeat_A": 2.72, "highest_hop": 1, "migration_barrier_eV": {"r²SCAN": 3.19, "PBEsol": 3.26, "RPBE": 2.98}}}, {"defect": "Cl as an interstitial, or on a site beside an interstitial Ir atom", "not_calculated": "The learned potential put this defect's forms, and any routes that it found, over 1 eV above another's."}], "at_the_interface": [{"defect": "Cl on a site", "searched": {"PET-MAD": {"starts": 28, "forms": 13}, "r²SCAN": {"forms": 4}}, "forms": [{"form": "A", "Cl": {"height_A": -0.62, "neighbours_A": {"Ti": [2.26, 2.56], "Ir": [2.27, 2.3]}, "next_atom_beyond_those_A": 2.89, "Voronoi_volume_A3": 15.1, "from_the_nearest_Ir_site_A": 0.97, "Bader_charge_e": -0.62}, "over_the_lowest_form_eV": {"r²SCAN": 0.0}}, {"form": "B", "Cl": {"height_A": -0.6, "neighbours_A": {"Ir": [2.3, 2.33], "Ti": [2.3, 2.46]}, "next_atom_beyond_those_A": 2.88, "Voronoi_volume_A3": 15.0, "from_the_nearest_Ir_site_A": 0.79, "Bader_charge_e": -0.64}, "over_the_lowest_form_eV": {"r²SCAN": 0.07}}], "lowest_form_over_the_lowest_state_of_Cl_here_eV": {"r²SCAN": 0.73, "PBEsol": 0.47, "RPBE": 0.67}}, {"defect": "Cl in place of Ir, with one Ir vacancy", "searched": {"PET-MAD": {"starts": 292, "forms": 234, "paths": 605}, "r²SCAN": {"forms": 20, "paths": 15, "further_tops_looked_at": 3}}, "forms": [{"form": "A", "Cl": {"height_A": -0.71, "neighbours_A": {"Ti": [2.36, 2.39], "Ir": [2.42, 2.54]}, "next_atom_beyond_those_A": 2.81, "Voronoi_volume_A3": 17.6, "from_the_nearest_Ir_site_A": 1.3, "Bader_charge_e": -0.66}, "emptiest_Ir_site_before_it_was_emptied": {"height_A": -1.22, "neighbours_A": {"Ti": [2.41], "Ir": [2.67, 2.67, 2.67, 2.69, 2.69, 2.7, 2.72, 2.73, 2.74]}, "next_atom_beyond_those_A": 3.47, "Voronoi_volume_A3": 14.5}, "nearest_atom_to_that_site_now_A": 1.57, "Cl_to_that_A": 1.57, "over_the_lowest_form_eV": {"r²SCAN": 0.0}}, {"form": "B", "Cl": {"height_A": -0.7, "neighbours_A": {"Ti": [2.28], "Ir": [2.39]}, "next_atom_beyond_those_A": 2.66, "Voronoi_volume_A3": 18.3, "from_the_nearest_Ir_site_A": 1.12, "Bader_charge_e": -0.64}, "emptiest_Ir_site_before_it_was_emptied": {"height_A": -1.04, "neighbours_A": {"Ti": [2.63, 2.66, 3.02], "Ir": [2.66, 2.69, 2.69, 2.71, 2.74, 2.78, 2.79, 2.81, 2.82]}, "next_atom_beyond_those_A": 3.56, "Voronoi_volume_A3": 14.6}, "nearest_atom_to_that_site_now_A": 1.72, "Cl_to_that_A": 1.72, "over_the_lowest_form_eV": {"r²SCAN": 2.15}}, {"form": "C", "Cl": {"height_A": -0.45, "neighbours_A": {"Ti": [2.34, 2.39, 2.47], "Ir": [2.49, 2.64, 2.89]}, "next_atom_beyond_those_A": 3.03, "Voronoi_volume_A3": 15.3, "from_the_nearest_Ir_site_A": 0.68, "Bader_charge_e": -0.7}, "emptiest_Ir_site_before_it_was_emptied": {"height_A": -1.22, "neighbours_A": {"Ti": [2.41], "Ir": [2.67, 2.67, 2.67, 2.69, 2.69, 2.7, 2.72, 2.73, 2.74]}, "next_atom_beyond_those_A": 3.47, "Voronoi_volume_A3": 14.5}, "nearest_atom_to_that_site_now_A": 2.14, "Cl_to_that_A": 5.08, "over_the_lowest_form_eV": {"r²SCAN": 2.19}}, {"form": "D", "Cl": {"height_A": -0.53, "neighbours_A": {"Ti": [2.4, 2.43, 2.5], "Ir": [2.42, 2.45]}, "next_atom_beyond_those_A": 3.08, "Voronoi_volume_A3": 15.4, "from_the_nearest_Ir_site_A": 0.65, "Bader_charge_e": -0.68}, "emptiest_Ir_site_before_it_was_emptied": {"height_A": -1.08, "neighbours_A": {"Ti": [2.52, 2.81], "Ir": [2.66, 2.71, 2.72, 2.74, 2.76, 2.76, 2.77, 2.78, 2.8]}, "next_atom_beyond_those_A": 3.22, "Voronoi_volume_A3": 14.8}, "nearest_atom_to_that_site_now_A": 2.24, "Cl_to_that_A": 5.31, "over_the_lowest_form_eV": {"r²SCAN": 2.58}}, {"form": "E", "Cl": {"height_A": -0.44, "neighbours_A": {"Ti": [2.36, 2.38, 2.45], "Ir": [2.61, 2.64, 2.82]}, "next_atom_beyond_those_A": 3.07, "Voronoi_volume_A3": 15.4, "from_the_nearest_Ir_site_A": 0.69, "Bader_charge_e": -0.7}, "emptiest_Ir_site_before_it_was_emptied": {"height_A": -1.1, "neighbours_A": {"Ti": [2.43, 3.06, 3.12], "Ir": [2.65, 2.69, 2.71, 2.74, 2.74, 2.75, 2.75, 2.76, 2.8]}, "next_atom_beyond_those_A": 3.67, "Voronoi_volume_A3": 14.6}, "nearest_atom_to_that_site_now_A": 2.27, "Cl_to_that_A": 4.86, "over_the_lowest_form_eV": {"r²SCAN": 2.81}}], "lowest_form_over_the_lowest_state_of_Cl_here_eV": {"r²SCAN": 0.0, "PBEsol": 0.0, "RPBE": 0.0}, "main_hops": [{"hop": 1, "between_forms": ["E", "B"], "atoms_that_move_A": [["Ir", 2.41], ["Cl", 1.4]], "Cl_at_the_top": {"height_A": -0.63, "neighbours_A": {"Ti": [2.3, 2.4], "Ir": [2.37]}, "next_atom_beyond_those_A": 2.87, "Voronoi_volume_A3": 16.4, "Bader_charge_e": -0.65}, "top_over_its_two_ends_eV": {"r²SCAN": [0.83, 1.49]}, "top_over_the_lowest_form_eV": {"r²SCAN": 3.64}}, {"hop": 2, "between_forms": ["D", "one that isn't listed"], "atoms_that_move_A": [["Ir", 2.76]], "Ir_at_the_top": {"height_A": -0.84, "neighbours_A": {"Ir": [2.47, 2.56, 2.68, 2.82, 3.02], "Ti": [2.49, 2.53, 3.07]}, "next_atom_beyond_those_A": 3.13, "Voronoi_volume_A3": 16.7, "Bader_charge_e": -0.68}, "top_over_the_lowest_form_eV": {"r²SCAN": 3.77}}, {"hop": 3, "between_forms": ["D", "C"], "atoms_that_move_A": [["Ir", 2.76]], "Ir_at_the_top": {"height_A": -0.82, "neighbours_A": {"Ti": [2.3, 2.59, 2.78], "Ir": [2.51, 2.55, 2.68]}, "next_atom_beyond_those_A": 3.12, "Voronoi_volume_A3": 16.9, "Bader_charge_e": -0.74}, "top_over_its_two_ends_eV": {"r²SCAN": [1.25, 1.64]}, "top_over_the_lowest_form_eV": {"r²SCAN": 3.83}}], "lowest_route_along_[-101]": {"hops_in_a_repeat": 36, "repeat_A": {"[-101]": 10.88, "[1-21]": 0.0}, "highest_hop": 3, "migration_barrier_eV": {"r²SCAN": 3.83, "PBEsol": 3.97, "RPBE": 3.56}}, "lowest_route_along_[1-21]": {"hops_in_a_repeat": 36, "repeat_A": {"[-101]": 5.44, "[1-21]": 9.42}, "highest_hop": 3, "migration_barrier_eV": {"r²SCAN": 3.83, "PBEsol": 3.97, "RPBE": 3.56}}}, {"defect": "Cl as an interstitial, or on a site beside an interstitial Ir atom", "searched": {"PET-MAD": {"starts": 242, "forms": 80, "paths": 335}, "r²SCAN": {"forms": 8, "paths": 8, "further_tops_looked_at": 4}}, "forms": [{"form": "A", "Cl": {"height_A": 0.22, "neighbours_A": {"Ti": [2.22, 2.22, 2.22], "Ir": [2.31, 2.31, 2.32], "N": [2.7, 2.7, 2.7]}, "next_atom_beyond_those_A": 3.2, "Voronoi_volume_A3": 11.5, "from_the_nearest_Ir_site_A": 2.11, "Bader_charge_e": -0.69}, "over_the_lowest_form_eV": {"r²SCAN": 0.0}}, {"form": "B", "Cl": {"height_A": 0.26, "neighbours_A": {"Ir": [2.13, 2.31], "Ti": [2.14, 2.17, 2.37], "N": [2.5]}, "next_atom_beyond_those_A": 2.72, "Voronoi_volume_A3": 11.1, "from_the_nearest_Ir_site_A": 1.6, "Bader_charge_e": -0.74}, "over_the_lowest_form_eV": {"r²SCAN": 1.54}}, {"form": "C", "Cl": {"height_A": 0.05, "neighbours_A": {"Ir": [2.1, 2.18, 2.57], "Ti": [2.13, 2.18, 2.47], "N": [2.47]}, "next_atom_beyond_those_A": 2.93, "Voronoi_volume_A3": 11.3, "from_the_nearest_Ir_site_A": 1.56, "Bader_charge_e": -0.8}, "over_the_lowest_form_eV": {"r²SCAN": 1.75}}], "lowest_form_over_the_lowest_state_of_Cl_here_eV": {"r²SCAN": 2.45, "PBEsol": 1.99, "RPBE": 2.31}, "main_hops": [{"hop": 1, "between_forms": ["B", "C"], "atoms_that_move_A": [["Cl", 1.46], ["Ti", 0.87]], "Cl_at_the_top": {"height_A": 0.28, "neighbours_A": {"Ir": [2.09, 2.42], "Ti": [2.13, 2.13, 2.35], "N": [2.5]}, "next_atom_beyond_those_A": 2.77, "Voronoi_volume_A3": 11.3, "Bader_charge_e": -0.71}, "top_over_its_two_ends_eV": {"r²SCAN": [0.6, 0.38]}, "top_over_the_lowest_form_eV": {"r²SCAN": 2.14}}], "lowest_route_along_[-101]": {"hops_in_a_repeat": 9, "repeat_A": {"[-101]": 5.44, "[1-21]": 9.42}, "highest_hop": 1, "migration_barrier_eV": {"r²SCAN": 2.14, "PBEsol": 2.17, "RPBE": 1.94}}, "lowest_route_along_[1-21]": {"hops_in_a_repeat": 9, "repeat_A": {"[-101]": 5.44, "[1-21]": 9.42}, "highest_hop": 1, "migration_barrier_eV": {"r²SCAN": 2.14, "PBEsol": 2.17, "RPBE": 1.94}}}], "result": {"in the perfect crystal": {"carried_in_r²SCAN_by": "Cl in place of Ir, with one Ir vacancy", "activation_energy_eV": {"r²SCAN": 3.19, "PBEsol": 3.47, "RPBE": 2.98}}, "along [-101]": {"carried_in_r²SCAN_by": "Cl in place of Ir, with one Ir vacancy", "activation_energy_eV": {"r²SCAN": 3.83, "PBEsol": 3.97, "RPBE": 3.56}}, "along [1-21]": {"carried_in_r²SCAN_by": "Cl in place of Ir, with one Ir vacancy", "activation_energy_eV": {"r²SCAN": 3.83, "PBEsol": 3.97, "RPBE": 3.56}}, "segregation_energy_eV_negative_if_bound": {"r²SCAN": -2.17, "PBEsol": -2.09, "RPBE": -2.08}, "easiest_top_over_the_lowest_state_in_the_perfect_crystal_eV": {"r²SCAN": 1.66, "PBEsol": 1.88, "RPBE": 1.48}, "easiest_direction_less_the_perfect_crystal_eV": {"r²SCAN": 0.63, "PBEsol": 0.5, "RPBE": 0.58}, "agreement": "The methods agree on the sign. In r²SCAN, PBEsol and RPBE the activation energy is higher along the interface. They span 0.13 eV, or 21% of the largest.", "with_the_segregation_energy_counted": {"about": "That difference plus the segregation energy is the change in the activation energy of the flux of Cl, while it's dilute and in equilibrium with the perfect crystal. A strongly bound one soon fills its sites, and then gains less.", "easiest_direction_less_the_perfect_crystal_eV": {"r²SCAN": -1.53, "PBEsol": -1.59, "RPBE": -1.5}, "agreement": "The methods agree on the sign. In r²SCAN, PBEsol and RPBE that flux has a lower activation energy along the interface. They span 0.09 eV, or 6% of the largest."}, "log10_rates": {"about": "The common logarithm of (kT/h) exp(−E/kT), per second, with that activation energy as E. The prefactor is assumed, and entropies and correlation are left out, so it may be off by a few powers of ten.", "at_100_C": {"easiest direction": {"r²SCAN": -38.8, "PBEsol": -40.7, "RPBE": -35.2, "spread": 5.5}, "perfect crystal": {"r²SCAN": -30.2, "PBEsol": -34.0, "RPBE": -27.4, "spread": 6.6}}, "at_400_C": {"easiest direction": {"r²SCAN": -15.5, "PBEsol": -16.6, "RPBE": -13.5, "spread": 3.1}, "perfect crystal": {"r²SCAN": -10.7, "PBEsol": -12.8, "RPBE": -9.2, "spread": 3.6}}}}, "structures": {"of": "Cl in place of Ir, with one Ir vacancy, at the interface, relaxed in r²SCAN", "cell_A": [[10.8748, 0.0, 0.0], [-5.4374, 9.4178, 0.0], [5.4374, -3.1393, 22.7769]], "interface_at_z_A": 11.39, "symbols": "N N N N N N N N N N N N N Ti Ti Ti Ti Ti Ti Ti Ti Ti Ti Ti Ti Ti Ir Ir Ir Ir Ir Ir Ir Ir Ir Ir Ir Ir Ir Ir Ir Ir Ti Ti Ti Ti Ti Ti Ti Ti Ti Ti Ti Ti Ti N N N N N N N N N N N N N Ti Ti Ti Ti Ti Ti Ti Ti Ti Ti Ti Ti Ti N N N N N N N N N N N N N Ti Ti Ti Ti Ti Ti Ti Ti Ti Ti Ti Ti Ti Ir Ir Ir Ir Ir Ir Ir Ir Ir Ir Ir Ir Ir Ir Ir Ir Ir Ir Ir Ir Ir Ir Ir Ir Ir Ir Ir Ir Ir Ir Ir Ir Ir Ir Ir Ir Ir Ir Ir Ir Ir Ir Ir Ir Ir Ir Ir Ir Ir Ir Ir Ir Ir Ir Ir Ir Ir Ir Ir Ir Ir Ir Ir Ir Ir Ir Ir Ir Ir Ir Ir Ir Ir Ir Ir Ir Ir Ir Cl", "lowest_form_A": [[10.06, 3.41, 18.51], [12.15, 1.18, 18.54], [2.07, 4.09, 18.52], [14.24, -1.0, 18.51], [4.22, 1.89, 18.58], [4.96, 4.81, 18.58], [-0.0, 6.28, 18.48], [6.3, -0.26, 18.52], [7.12, 2.71, 18.58], [7.94, 5.58, 18.52], [8.32, -2.42, 18.51], [9.21, 0.51, 18.54], [11.26, -1.7, 18.54], [8.82, 2.23, 19.69], [10.87, -0.0, 19.68], [11.68, 2.86, 19.7], [12.95, -2.13, 19.7], [2.96, 0.66, 19.69], [3.66, 3.53, 19.69], [9.62, 5.13, 19.69], [5.07, -1.48, 19.69], [5.98, 1.4, 19.69], [6.66, 4.48, 19.69], [1.62, 5.77, 19.69], [8.0, -0.73, 19.7], [4.53, 6.53, 19.69], [-0.0, 6.28, 21.84], [4.01, -0.76, 21.88], [2.68, 1.65, 21.89], [1.41, 3.98, 21.88], [2.77, 6.32, 21.88], [6.72, -0.77, 21.88], [5.36, 1.6, 22.01], [4.14, 3.97, 22.01], [5.53, 6.27, 21.89], [9.54, -0.8, 21.83], [8.1, 1.49, 21.89], [6.81, 3.85, 22.01], [8.18, 6.21, 21.88], [12.23, -0.75, 21.83], [10.84, 1.55, 21.83], [9.53, 3.86, 21.88], [7.52, 7.16, 12.48], [9.64, 4.92, 12.52], [4.9, -1.39, 12.37], [0.91, 2.86, 12.49], [1.84, 5.77, 12.42], [7.94, -0.66, 12.5], [2.88, 0.7, 12.48], [3.81, 3.64, 12.48], [4.65, 6.54, 12.47], [10.89, -0.01, 12.51], [5.8, 1.45, 12.48], [6.69, 4.28, 12.5], [8.81, 2.12, 12.5], [-1.65, 6.71, 13.58], [0.48, 4.58, 13.59], [1.26, 7.48, 13.56], [2.55, 2.39, 13.67], [3.39, 5.31, 13.66], [9.61, -1.2, 13.64], [4.59, 0.22, 13.64], [5.44, 3.12, 13.7], [6.27, 5.99, 13.67], [12.55, -0.54, 13.64], [7.52, 0.99, 13.67], [8.37, 3.83, 13.67], [10.49, 1.68, 13.66], [7.96, 5.54, 14.84], [10.06, 3.36, 14.86], [0.04, 6.28, 14.77], [12.15, 1.18, 14.87], [2.1, 4.1, 14.83], [2.94, 7.0, 14.83], [3.36, -1.0, 14.83], [4.2, 1.91, 14.86], [5.01, 4.82, 14.86], [11.29, -1.71, 14.86], [6.27, -0.26, 14.82], [7.12, 2.65, 14.86], [9.21, 0.49, 14.87], [9.64, 5.07, 16.07], [11.73, 2.89, 16.09], [1.68, 5.79, 16.06], [2.94, 0.7, 16.09], [3.77, 3.6, 16.1], [4.59, 6.51, 16.09], [5.03, -1.47, 16.06], [5.86, 1.44, 16.1], [6.69, 4.34, 16.11], [12.97, -2.19, 16.08], [7.94, -0.73, 16.08], [8.8, 2.18, 16.1], [10.88, -0.01, 16.09], [8.37, 3.87, 17.34], [10.47, 1.69, 17.31], [0.43, 4.58, 17.32], [12.55, -0.51, 17.31], [2.51, 2.39, 17.33], [3.34, 5.3, 17.34], [9.2, 6.74, 17.32], [4.61, 0.23, 17.33], [5.44, 3.13, 17.38], [6.26, 6.04, 17.33], [6.69, -1.93, 17.32], [7.54, 0.97, 17.33], [9.61, -1.2, 17.31], [-4.09, 8.67, 1.39], [-0.03, 1.57, 1.39], [-1.41, 3.93, 1.41], [-2.74, 6.34, 1.41], [-1.35, 8.68, 1.41], [2.69, 1.58, 1.38], [1.31, 3.9, 1.41], [-0.01, 6.29, 1.44], [1.39, 8.62, 1.4], [5.45, 1.58, 1.37], [4.06, 3.91, 1.37], [2.73, 6.25, 1.41], [4.09, 8.63, 1.39], [8.15, 1.56, 1.37], [6.77, 3.95, 1.37], [5.43, 6.3, 1.38], [-2.73, 7.88, 3.61], [1.35, 0.82, 3.62], [-0.04, 3.16, 3.62], [-1.39, 5.51, 3.61], [-0.01, 7.87, 3.61], [4.07, 0.82, 3.6], [2.7, 3.15, 3.6], [1.34, 5.49, 3.62], [2.71, 7.85, 3.6], [6.78, 0.8, 3.6], [5.42, 3.15, 3.6], [4.07, 5.5, 3.6], [5.42, 7.86, 3.61], [9.49, 0.79, 3.6], [8.12, 3.15, 3.6], [6.78, 5.51, 3.6], [-1.39, 7.1, 5.81], [2.7, 0.03, 5.82], [1.34, 2.37, 5.84], [-0.03, 4.72, 5.82], [1.34, 7.08, 5.82], [5.43, 0.02, 5.83], [4.06, 2.37, 5.84], [2.69, 4.72, 5.83], [4.06, 7.08, 5.81], [8.14, 0.02, 5.82], [6.78, 2.38, 5.83], [5.4, 4.73, 5.83], [6.76, 7.1, 5.81], [10.85, 0.03, 5.81], [9.49, 2.38, 5.82], [8.12, 4.74, 5.82], [-0.04, 6.3, 7.96], [4.09, -0.74, 8.05], [2.7, 1.6, 8.06], [1.31, 3.96, 8.08], [2.68, 6.28, 8.03], [6.79, -0.78, 8.04], [5.43, 1.58, 8.06], [4.03, 3.94, 8.06], [5.39, 6.29, 8.04], [9.51, -0.77, 8.03], [8.12, 1.6, 8.04], [6.74, 3.96, 8.03], [8.11, 6.36, 8.0], [12.22, -0.73, 8.04], [10.83, 1.6, 8.05], [9.46, 3.97, 8.02], [4.1, 0.8, 10.3], [2.63, 3.14, 10.3], [3.97, 5.47, 10.29], [2.79, 7.84, 10.25], [6.81, 0.77, 10.29], [5.4, 3.15, 10.35], [6.73, 5.58, 10.31], [5.44, 7.89, 10.35], [9.48, 0.78, 10.37], [8.09, 3.22, 10.32], [-1.51, 5.54, 10.18], [-2.72, 7.95, 10.26], [1.31, 0.84, 10.35], [-0.13, 3.17, 10.31], [0.55, 6.72, 10.68]], "top_of_the_easiest_route_A": [[10.06, 3.41, 18.51], [12.15, 1.18, 18.54], [2.07, 4.09, 18.52], [14.24, -1.0, 18.51], [4.22, 1.89, 18.58], [4.96, 4.81, 18.58], [-0.0, 6.28, 18.48], [6.3, -0.26, 18.52], [7.12, 2.71, 18.58], [7.94, 5.58, 18.52], [8.32, -2.42, 18.51], [9.21, 0.51, 18.54], [11.26, -1.7, 18.54], [8.82, 2.23, 19.69], [10.87, -0.0, 19.68], [11.68, 2.86, 19.7], [12.95, -2.13, 19.7], [2.96, 0.66, 19.69], [3.66, 3.53, 19.69], [9.62, 5.13, 19.69], [5.07, -1.48, 19.69], [5.98, 1.4, 19.69], [6.66, 4.48, 19.69], [1.62, 5.77, 19.69], [8.0, -0.73, 19.7], [4.53, 6.53, 19.69], [-0.0, 6.28, 21.84], [4.01, -0.76, 21.88], [2.68, 1.65, 21.89], [1.41, 3.98, 21.88], [2.77, 6.32, 21.88], [6.72, -0.77, 21.88], [5.36, 1.6, 22.01], [4.14, 3.97, 22.01], [5.53, 6.27, 21.89], [9.54, -0.8, 21.83], [8.1, 1.49, 21.89], [6.81, 3.85, 22.01], [8.18, 6.21, 21.88], [12.23, -0.75, 21.83], [10.84, 1.55, 21.83], [9.53, 3.86, 21.88], [7.52, 7.16, 12.58], [9.56, 4.92, 12.5], [4.87, -1.45, 12.52], [0.87, 2.87, 12.48], [1.57, 5.87, 12.4], [7.87, -0.69, 12.48], [2.85, 0.68, 12.5], [3.7, 3.64, 12.28], [4.5, 6.51, 12.49], [10.81, 0.06, 12.52], [5.76, 1.46, 12.48], [6.63, 4.28, 12.49], [8.74, 2.11, 12.49], [-1.71, 6.68, 13.66], [0.39, 4.58, 13.62], [1.18, 7.53, 13.64], [2.51, 2.41, 13.61], [3.27, 5.32, 13.6], [9.56, -1.19, 13.63], [4.56, 0.24, 13.67], [5.37, 3.14, 13.66], [6.19, 6.0, 13.64], [12.5, -0.53, 13.65], [7.47, 0.98, 13.68], [8.3, 3.81, 13.68], [10.44, 1.7, 13.65], [7.9, 5.52, 14.86], [10.01, 3.35, 14.86], [-0.05, 6.27, 14.83], [12.11, 1.19, 14.86], [2.07, 4.11, 14.8], [2.87, 7.03, 14.84], [3.31, -0.98, 14.88], [4.15, 1.94, 14.83], [4.97, 4.81, 14.84], [11.24, -1.7, 14.86], [6.23, -0.23, 14.85], [7.07, 2.65, 14.86], [9.17, 0.49, 14.86], [9.6, 5.06, 16.08], [11.7, 2.89, 16.08], [1.65, 5.79, 16.07], [2.91, 0.71, 16.09], [3.73, 3.61, 16.09], [4.55, 6.51, 16.08], [5.0, -1.46, 16.08], [5.83, 1.46, 16.11], [6.65, 4.34, 16.1], [12.93, -2.19, 16.09], [7.92, -0.72, 16.09], [8.76, 2.18, 16.1], [10.85, -0.0, 16.09], [8.35, 3.88, 17.34], [10.46, 1.69, 17.32], [0.42, 4.58, 17.32], [12.53, -0.5, 17.32], [2.49, 2.39, 17.32], [3.32, 5.3, 17.32], [9.19, 6.75, 17.33], [4.6, 0.23, 17.34], [5.42, 3.14, 17.37], [6.24, 6.04, 17.33], [6.68, -1.93, 17.33], [7.54, 0.97, 17.33], [9.59, -1.21, 17.32], [-4.05, 8.66, 1.39], [0.01, 1.56, 1.39], [-1.38, 3.93, 1.41], [-2.7, 6.33, 1.41], [-1.31, 8.67, 1.41], [2.73, 1.57, 1.37], [1.35, 3.9, 1.4], [0.03, 6.28, 1.44], [1.43, 8.62, 1.4], [5.49, 1.57, 1.37], [4.09, 3.9, 1.37], [2.77, 6.24, 1.4], [4.13, 8.62, 1.38], [8.19, 1.56, 1.37], [6.81, 3.94, 1.37], [5.47, 6.3, 1.37], [-2.66, 7.88, 3.62], [1.4, 0.8, 3.6], [0.03, 3.14, 3.6], [-1.32, 5.5, 3.62], [0.06, 7.86, 3.61], [4.13, 0.81, 3.6], [2.76, 3.14, 3.6], [1.41, 5.49, 3.61], [2.78, 7.84, 3.6], [6.85, 0.79, 3.6], [5.49, 3.15, 3.59], [4.13, 5.49, 3.59], [5.49, 7.85, 3.61], [9.56, 0.78, 3.59], [8.19, 3.14, 3.6], [6.84, 5.51, 3.6], [-1.28, 7.08, 5.82], [2.79, 0.03, 5.82], [1.42, 2.35, 5.83], [0.06, 4.72, 5.82], [1.45, 7.06, 5.81], [5.52, 0.01, 5.81], [4.14, 2.36, 5.81], [2.77, 4.7, 5.82], [4.15, 7.06, 5.84], [8.23, 0.01, 5.81], [6.86, 2.37, 5.82], [5.49, 4.71, 5.81], [6.86, 7.09, 5.82], [10.94, 0.01, 5.82], [9.57, 2.37, 5.82], [8.2, 4.73, 5.81], [0.12, 6.31, 8.0], [4.19, -0.74, 8.02], [2.81, 1.59, 8.06], [1.39, 3.91, 8.03], [2.84, 6.2, 8.07], [6.92, -0.79, 8.02], [5.53, 1.59, 8.03], [4.14, 3.89, 8.02], [5.54, 6.29, 8.04], [9.6, -0.79, 8.06], [8.22, 1.58, 8.03], [6.85, 3.94, 8.01], [8.24, 6.34, 8.02], [12.32, -0.75, 8.02], [10.94, 1.54, 8.06], [9.56, 3.99, 8.01], [1.98, 4.54, 10.56], [0.16, 7.88, 10.2], [4.26, 0.82, 10.32], [4.29, 5.46, 10.21], [2.77, 7.69, 10.28], [6.98, 0.77, 10.32], [5.54, 3.13, 10.29], [7.02, 5.5, 10.29], [9.61, 0.76, 10.33], [8.21, 3.22, 10.32], [-1.15, 5.6, 10.22], [-2.5, 7.96, 10.32], [1.58, 1.14, 10.38], [-0.1, 3.12, 10.19], [5.86, 7.79, 10.95]]}, "run_times": ["search for forms and paths on the learned potential PET-MAD, 24 runs (107 to 188 atoms): 2 to 3,900 s each on 8 vCPUs (AMD EPYC, Intel Xeon).", "search for forms and paths on the learned potential PET-MAD, 3 runs (186 to 188 atoms): 89 to 6,586 s each on 16 vCPUs (AMD EPYC).", "r²SCAN relaxations of forms, paths and saddles in the DFT code, 66 runs (186 to 188 atoms): 185 to 6,197 s each on 16 vCPUs (AMD EPYC, AMD EPYC 9755, Intel Xeon, Intel Xeon 6975P-C).", "r²SCAN single point, with a search for lower electronic states, in the DFT code, 9 runs (186 to 187 atoms): 1,647 to 3,746 s each on 16 vCPUs (AMD EPYC, AMD EPYC 9755, Intel Xeon, Intel Xeon Platinum 8488C).", "r²SCAN single point, with a search for lower electronic states, in the DFT code, 9 runs (107 to 188 atoms): 40 to 127 s each on one H100.", "PBEsol stresses of the perfect crystal, for its lattice, in the DFT code (1 atoms): 5 s on 16 vCPUs (AMD EPYC).", "PBEsol single point, with a search for lower electronic states, in the DFT code, 2 runs (107 to 187 atoms): 98 to 686 s each on 16 vCPUs (AMD EPYC).", "RPBE stresses of the perfect crystal, for its lattice, in the DFT code (1 atoms): 5 s on 16 vCPUs (AMD EPYC).", "RPBE single point, with a search for lower electronic states, in the DFT code, 2 runs (107 to 187 atoms): 195 to 1,516 s each on 16 vCPUs (Intel Xeon, Intel Xeon 6975P-C).", "PBEsol single point, with a search for lower electronic states, in the DFT code, 7 runs (107 to 188 atoms): 21 to 69 s each on one H100.", "RPBE single point, with a search for lower electronic states, in the DFT code, 7 runs (107 to 188 atoms): 27 to 75 s each on one H100.", "r²SCAN relaxations of forms, paths and saddles in the DFT code, 8 runs (188 atoms): 19 to 81 s each on one H100.", "r²SCAN single point, with a search for lower electronic states, in the DFT code, 2 runs (108 to 187 atoms): 49 to 126 s each on one H200.", "PBEsol single point, with a search for lower electronic states, in the DFT code, 2 runs (108 to 187 atoms): 20 to 70 s each on one H200.", "RPBE single point, with a search for lower electronic states, in the DFT code, 2 runs (108 to 187 atoms): 27 to 78 s each on one H200.", "r²SCAN relaxations of forms, paths and saddles in the DFT code, 6 runs (107 to 108 atoms): 305 to 2,623 s each on 8 vCPUs (AMD EPYC, Intel Xeon)."]}